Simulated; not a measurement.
{"series": "Local modes of N_O–N_O in polar orthorhombic HfO₂, by charge", "what_changes": "the charge", "about": "These values are gathered from the members' own records, and the series may have further members that aren't given here. A pair of members is compared in the methods that have both. The methods disagree on it if two put it in opposite orders, each by more than any stated margin, and it's otherwise too close to tell if one is within that margin. Signs are counted likewise. A percentage is null where the mean size is within the margin. Agreement between methods doesn't show that they're right.", "quantities": [{"quantity": "the harmonic wavenumber of the highest local vibrational mode of the defect's light atoms and their neighbours, in cm⁻¹", "methods_and_checks": ["Plane-wave PAW DFT in VASP, by finite displacements, in cells of 64 to 224 sites. Each method relaxes the defect itself, on one fixed lattice. A mode counts as local only outside the host's phonon bands, so a defect with none may still vibrate faster than one whose mode lies in a gap between them. Another method's value is for the mode that is highest in r²SCAN, though it may not be that method's own highest. It's r²SCAN's value times their ratio, which may be from a smaller cell or fewer k-points. A small v is a vacancy. For modes of heavier atoms, r²SCAN passed a check against 45 measured lines in semiconductors, with none in an oxide. It found no mode for one. Its harmonic values of the rest were 2.0% off on average and 9% at worst, and its changes between defects in one host were 8% off, with the right sign in 269 of the 270 that were over 3%. HSE06 was about 2% off, and PBEsol and RPBE 3 to 4% too low."], "members": [{"member": "+1", "note": "In r²SCAN it lies 38% above the host's phonon bands. The light atom with the largest share is N (51%), which is nearest to N at 1.38 Å and Hf at 2.17 Å.", "r²SCAN": 1084.0, "HSE06": 1154.0, "PBEsol": 1110.0, "RPBE": 1069.0}, {"member": "+3", "note": "In r²SCAN it lies 144% above the host's phonon bands. The light atom with the largest share is N (52%), which is nearest to N at 1.17 Å and Hf at 2.24 Å.", "r²SCAN": 1922.0, "HSE06": 2036.0, "PBEsol": 1874.0, "RPBE": 1844.0}, {"member": "+4", "note": "In r²SCAN it lies 179% above the host's phonon bands. The light atom with the largest share is N (51%), which is nearest to N at 1.12 Å and Hf at 2.37 Å.", "r²SCAN": 2193.0, "HSE06": 2339.0, "PBEsol": 2104.0, "RPBE": 2098.0}], "agreement": {"margin": 10.0, "all methods": {"on_each_member's_sign": {"agree": 3, "disagree": 0}, "on_each_pair's_order": {"agree": 3, "disagree": 0}}, "HSE06 against r²SCAN": {"on_each_member's_sign": {"agree": 3, "disagree": 0}, "on_each_pair's_order": {"agree": 3, "disagree": 0}, "mean_difference": 110.0, "mean_absolute_difference_as_percent_of_the_mean_size": 6.3, "mean_absolute_difference_in_changes_between_members_as_percent_of_their_mean_size": 6.9}, "PBEsol against r²SCAN": {"on_each_member's_sign": {"agree": 3, "disagree": 0}, "on_each_pair's_order": {"agree": 3, "disagree": 0}, "mean_difference": -37.0, "mean_absolute_difference_as_percent_of_the_mean_size": 3.1, "mean_absolute_difference_in_changes_between_members_as_percent_of_their_mean_size": 10.4}, "RPBE against r²SCAN": {"on_each_member's_sign": {"agree": 3, "disagree": 0}, "on_each_pair's_order": {"agree": 3, "disagree": 0}, "mean_difference": -62.7, "mean_absolute_difference_as_percent_of_the_mean_size": 3.6, "mean_absolute_difference_in_changes_between_members_as_percent_of_their_mean_size": 7.2}}}]}